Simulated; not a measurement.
{"formula": "Y8CO4N3", "space_group": "R-3m", "property": "orbital make-up of the electronic states", "method": {"name": "r²SCAN, with Löwdin's projections of the states", "program": "our DFT code", "known_error": "In our tests on 61 crystals, our DFT code and VASP agreed within 0.05 eV on a centre and 1 point on a share nine times in ten, but another choice of orbitals often changes a share by 10 to 60% of itself, and typically moves a centre by 0.1 eV, or by 0.3 for an early metal's d and 0.7 for a metal's p."}, "notes": ["Our DFT code projects the states on free atoms' orbitals, made orthogonal by Löwdin's method, and our own script averages over energy, so counts and shares are approximate.", "A shell's centre is the mean energy of the middle 80% of its filled states, over all its element's atoms, and its marks are the means around their 10% and 90% points. Its count includes its share of the bonds, so a formally empty shell has one too.", "What a shell has below the lowest energy that is counted, as in the 2s bands of N, O and F, is left out, so its count can be short.", "Energies are from the Fermi level, and states are counted down to −12 eV. A shell may have gaps between its marks, so its centre is a mean and needn't be a level. Weight in a distant band can pull a mark far out, and the centre too.", "Densities of states are of both spins, and are converged to about 5%, except beside narrow peaks and in dips. Those at the Fermi level are averaged over about 0.1 eV, so beside a steep edge they take in its tail.", "The rest of the states lies in shells that aren't named, such as most elements' outer s, or in no orbital, as between the atoms. Most metals' empty p shells aren't projected on, so their neighbours' counts and shares take in part of that weight.", "The d shell of Y is wide enough to take in part of the neighbours' states, so its weight in the filled states and at the Fermi level can be too high."], "structure": {"cell": {"a": 6.893, "c": 16.854}, "sites": [["Y", "6c", 0, 0, 0.2532], ["Y", "18h", 0.1665, 0.8335, 0.0807], ["C", "3a", 0, 0, 0], ["O", "3b", 0, 0, 0.5], ["O", "9d", 0.5, 0, 0.5], ["N", "9e", 0.5, 0, 0]], "relaxed_in": "r²SCAN", "starting_structure": "a guess, made by putting other elements into another crystal's structure, and relaxing or resizing it with learned potentials"}, "values": {"filled_shells": {"Y 4d": {"electrons_per_atom": 1.6, "centre_eV": -3.92, "lower_mark_eV": -6.8, "upper_mark_eV": -0.6}, "C 2p": {"electrons_per_atom": 3.3, "centre_eV": -2.48, "lower_mark_eV": -3.1, "upper_mark_eV": -2.2}, "O 2p": {"electrons_per_atom": 4.9, "centre_eV": -6.12, "lower_mark_eV": -6.7, "upper_mark_eV": -5.1}, "N 2p": {"electrons_per_atom": 4.1, "centre_eV": -4.01, "lower_mark_eV": -4.7, "upper_mark_eV": -3.6}}, "states_at_the_fermi_level_per_eV_per_atom": 0.23, "mean_states_per_eV_per_atom_in_ranges_from_the_fermi_level": {"−1.5 to 0 eV": 0.12, "−0.3 to 0 eV": 0.19, "0 to 0.3 eV": 0.25, "0 to 1.5 eV": 0.3}, "shares_at_the_fermi_level_percent": {"Y 4d": 86, "O 2p": 6, "N 2p": 4, "C 2p": 2, "the rest": 2}, "states_at_the_fermi_level_per_eV_per_atom_of_its_element": {"Y 4d": 0.4, "C 2p": 0.073, "O 2p": 0.051, "N 2p": 0.048}}, "ground_state": {"method": "r²SCAN", "program": "our DFT code", "energy_above_hull_meV_per_atom": 11, "magnetic_order": "none"}, "notes_on_the_results": {"notes": ["Within 1.5 eV of the Fermi level the density of states, per eV and atom and averaged over about 0.1 eV, is highest (0.39) at +1.20 eV. Within 1.5 eV of the Fermi level it is lowest (0.036) at the lower end of that range."]}, "run_times": {"this_property": ["Our DFT code, r²SCAN single point with density of states (16 atoms, 7×7×7 k-mesh, 12×12×12 k-mesh for the density of states): 32 s on 16 vCPUs (AMD EPYC)."]}}